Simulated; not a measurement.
{"formula": "Ta2CrRu5B2", "space_group": "P4/mbm", "property": "plasma frequency and Fermi velocity", "method": {"name": "r²SCAN", "program": "The DFT code and BoltzTraP2 26.3.1", "known_error": "In our tests on 28 metals, its plasma frequencies missed the measured ones by 13% in the median and were mostly too high, most of all in the magnets Fe and FeSn, at 1.7 and 2.6 times the measured."}, "notes": ["BoltzTraP2 interpolated the bands from 230 irreducible k-points. The sums over the Fermi surface are at 300 K, without spin–orbit coupling. The plasma frequency is Drude's, unscreened. All electrons are taken to have one mean free path λ, which isn't calculated. Correlations that make electrons heavier are left out.", "These are the figures of the magnetic order that is given, and can change much with that order.", "The remaining notes are on the crystal's structure and ground state.", "r²SCAN can give a metal moments that are too large, or that the real one lacks, and can choose the wrong order."], "values": {"plasma_frequency_eV": 2.64, "rms_fermi_velocity_1e5_m_per_s": 3.11, "resistivity_times_mean_free_path_1e-16_ohm_m2": 25.0, "lowest_plasma_frequency_eV": 1.82, "highest_plasma_frequency_eV": 3.79, "resistivity_times_mean_free_path_along_best_axis_1e-16_ohm_m2": 12.8, "resistivity_times_mean_free_path_along_worst_axis_1e-16_ohm_m2": 47.7, "spin_polarisation_of_current_percent": -6}, "structure": {"cell": {"a": 9.248, "c": 2.968}, "sites": [["Ta", "4g", 0.1773, 0.6773, 0], ["Cr", "2a", 0, 0, 0], ["Ru", "2c", 0, 0.5, 0.5], ["Ru", "8j", 0.0709, 0.2149, 0.5], ["B", "4g", 0.3762, 0.8762, 0]], "relaxed_in": "r²SCAN", "starting_structure": "a guess, made by putting other elements into another crystal's structure, and relaxing or resizing it with learned potentials"}, "ground_state": {"method": "r²SCAN", "program": "dft", "energy_above_hull_meV_per_atom": 0, "magnetic_order": "ferromagnetic"}, "notes_on_the_results": {"notes": ["The plasma frequency is 1.82 eV in the ab plane and 3.79 along c, with a root mean square of 2.64.", "The resistivity times λ is 47.7 × 10⁻¹⁶ Ω m² in the ab plane and 12.8 along c, with a harmonic mean of 25.0.", "The mean plasma frequency is 1.82 eV for the majority spin and 1.92 eV for the minority spin, which add in squares. In these sums the two spins have 0.24 and 0.11 states per eV and atom, with root-mean-square velocities of 2.57 and 4.07 × 10⁵ m/s. With one relaxation time, the current's spin polarisation is 6%, in favour of the minority spin."]}, "run_times": {"this_property": ["r²SCAN single point with band energies, 5 runs (20 atoms, 352 k-points, spin-polarised): from 61 s (bands at 320 k-points) to 2.0 min (bands at 96 k-points) on 16 vCPUs, summing to 7.6 min.", "BoltzTraP2, band interpolation and Boltzmann transport, 3 runs (20 atoms, 23 bands): from 4 s (45 irreducible k-points) to 6 s (230 irreducible k-points) on 4 vCPUs (AMD EPYC), summing to 14 s.", "Together these used 2.0 vCPU-hours."]}}